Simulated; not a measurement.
{"reaction": "NbH3Cp2 + AlCl3 → NbH2Cp2Cl + AlHCl2", "what": "Exchange of ligands in the gas: H on Nb changes places with Cl on the Al of AlCl3.", "abbreviations": {"Cp": "cyclopentadienyl, C5H5"}, "about": "One reaction of two uncharged molecules in the gas. The first is a precursor for atomic layer or chemical vapour deposition, a fragment of one or the product of its earlier exchanges, and the other a co-reactant, etchant, by-product or radical that it may meet. Such reactions run where doses overlap, and are only analogues of those on a surface. The reaction was listed by rule, so the same pair may react faster in another way, and its molecules may never have been made. Each is taken as a monomer, though some, such as BH3 and many of Al's, dimerise. Formulas show which atoms are joined, and no multiple bonds.", "method": {"program": "PySCF 2.15.1, in Gaussian basis sets with density fitting. Elements beyond Kr have scalar-relativistic core potentials, and lighter ones no relativity.", "search": "The learned potential OrbMol-v2 searched each molecule's shapes, conformers and spins. It sought the path from random guesses with the bonds half made, and by drawing the free molecules together, and followed each saddle down on both sides. Isomers of one complex are taken to interconvert freely.", "structures": "The lowest few forms of each molecule and the lowest path's saddles were relaxed in ωB97X-D3(BJ), in def2-TZVP with def2-SVP on C and H. So were that path's intermediates, and the reactants' complex and the deepest one where the potential binds them by over 34 kJ/mol, in one whole spin. That functional also gave the harmonic vibrations (by finite differences), the dipoles, the Mayer bond orders and the Hirshfeld charges, whose free atoms are spherical, spin-restricted Hartree–Fock ones.", "energies": "Single points on those structures in def2-TZVPD, with no counterpoise correction. ωB97M-V is the main method, and each molecule has the spin that is lowest in it. Open shells are unrestricted, and so is a singlet saddle, pair's complex or molecule with a partly filled d shell, where ωB97X-D3(BJ) finds that lower. Those states were tested for stability only in that functional, from which the others start. The d⁰ molecules of Cr, Ru and Os were tested too, unless a doubt says otherwise, but are taken as open shells only where all four functionals prefer that by 8 kJ/mol or more, since exact exchange favours it. Other singlet molecules are restricted and untested. r²SCAN has no exact exchange, and usually puts barriers too low. Spin–orbit coupling is left out, but for the levels of free O, OH and halogen atoms, which are from separate first-order PBE0 runs in our DFT code.", "thermal_terms": "Ideal gases at 1 bar, of rigid rotors with unscaled harmonic vibrations, each in one conformer. The entropy of modes under about 100 cm⁻¹ is damped by Grimme's formula. All the methods share these terms.", "rates": "Transition-state theory from the free reactants over each saddle, with Eckart's tunnelling. That is in series with their meeting, as hard spheres 5 Å across, and with the products' parting, by detailed balance with such a meeting (or for a single product, with its falling apart at kT/h). They're forward rates, in the limit of high pressure, with any complex in a steady state. An error of 10 kJ/mol changes one eightfold at 300 °C. The shared entropies' error can be tenfold too, and isn't in the spread."}, "known_errors": ["Against measurements on small molecules, ωB97M-V missed three of our five marks. Its reaction enthalpies are off by 7 kJ/mol on average (8%) in 27 cases with no transition metal, which passed, and by 20 (24%) in 14 with one, which missed. Its 16 rates of abstraction are off threefold on average, which passed. Its 12 other rates are off twentyfold, and their changes between like cases by 106%, which missed. The worst are its only two of transition metals: Ti(NMe2)4 with NH3 is ten million times too slow, for no known reason, and Fe(CO)4 with H2, which changes spin, 20,000 times too fast. Its 20 activation energies are off by 7 kJ/mol (42%), which missed. In that order CCSD(T), which lacks that Ti case, is off by 6%, 16%, elevenfold, eightfold and 21%. Four more cases have no calculated rate. Nearly all the rates are of silanes and germanes, and none is of Mo, W, Ru, Rh or Ir, nor of an exchange between centres, a silylation, an addition to an oxo or a transfer of O.", "In 47 random cases with a rate, most of them small, a separate search from other random starts gave one over ten times higher in 1 (2%), by 300,000 times, and over ten times lower in 2.", "DFT refines only the potential's lowest saddle for a stage, unless that fails. "], "molecules": {"NbH3Cp2": {"spin": "singlet", "reacting_bonds": ["Nb–H 1.74 Å, order 0.85"], "charges_e": ["Nb +0.41"], "dipole_D": 2.47, "symmetry_number": 2}, "AlCl3": {"spin": "singlet", "reacting_bonds": ["Al–Cl 2.07 Å, order 1.27"], "charges_e": ["Al +0.54"], "dipole_D": 0.0, "symmetry_number": 6}, "NbH2Cp2Cl": {"spin": "singlet", "reacting_bonds": ["Nb–Cl 2.50 Å, order 0.84"], "charges_e": ["Nb +0.50"], "dipole_D": 5.44, "symmetry_number": 1}, "AlHCl2": {"spin": "singlet", "reacting_bonds": ["Al–H 1.56 Å, order 0.96"], "charges_e": ["Al +0.54"], "dipole_D": 1.08, "symmetry_number": 2}}, "reaction_enthalpy_at_298_K_kJ_mol": {"ωB97M-V": 66.3, "PW6B95-D3(BJ)": 61.7, "PBE0-D3(BJ)": 66.3, "r²SCAN-D4": 69.1, "range": "7.4 kJ/mol, 11% of their mean size", "signs": "agree"}, "of_which_zero_point_kJ_mol": -1.1, "reaction_entropy_at_298_K_J_mol_K": 10.9, "ωB97M-V_reaction_free_energy_at_1_bar_kJ_mol": {"100 °C": 62.3, "200 °C": 61.3, "300 °C": 60.3, "400 °C": 59.2}, "paths": [{"whole_spin": "singlet", "tries": 104, "path": "The lowest found. A lower one may exist.", "stages": [{"saddle_between": "the reactants' complex and the products' complex, by descents on the potential, whose saddle is like this one", "imaginary_mode_cm-1": "233i", "enthalpy_over_the_free_reactants_at_298_K_kJ_mol": {"ωB97M-V": -3.0, "PW6B95-D3(BJ)": -15.0, "PBE0-D3(BJ)": -11.2, "r²SCAN-D4": -3.6, "range": "12.0 kJ/mol, 146% of their mean size", "signs": "agree"}, "of_which_zero_point_kJ_mol": 2.7, "entropy_at_298_K_J_mol_K": -172.7, "parting": ["Nb–H 2.37 Å, order 0.28", "Al–Cl 2.16 Å, order 0.92"], "forming": ["Nb–Cl 3.23 Å, order 0.25", "Al–H 1.60 Å, order 0.66"], "other_bonds_between_the_two": ["Nb–Al 3.50 Å, order 0.15"], "charge_on_the_first_reactants_atoms_e": 0.45, "structure_Å": "Nb 0.00 0.00 0.00; C -0.58 2.33 -0.01; H -1.36 2.71 0.65; C 0.79 2.27 0.29; H 1.25 2.57 1.24; C 1.48 1.66 -0.80; H 2.55 1.48 -0.86; C 0.51 1.39 -1.82; H 0.72 1.02 -2.82; C -0.76 1.79 -1.32; H -1.70 1.74 -1.87; C -1.16 -1.84 -0.88; H -0.96 -2.25 -1.87; C -0.54 -2.27 0.34; H 0.23 -3.03 0.44; C -1.18 -1.58 1.41; H -0.92 -1.67 2.46; C -2.13 -0.69 0.87; H -2.75 0.00 1.44; C -2.12 -0.85 -0.55; H -2.77 -0.34 -1.26; H 1.47 -0.85 -0.30; H 0.64 -0.73 -1.38; H -0.22 0.76 2.23; Al 0.90 0.51 3.34; Cl 2.34 -0.56 2.15; Cl 1.67 2.39 3.98; Cl 0.10 -0.73 4.88"}], "lowest_complexes_found": [{"what": "the reactants' complex", "enthalpy_over_the_free_reactants_at_298_K_kJ_mol": {"ωB97M-V": -129.4, "PW6B95-D3(BJ)": -139.0, "PBE0-D3(BJ)": -136.0, "r²SCAN-D4": -125.3, "range": "13.7 kJ/mol, 10% of their mean size", "signs": "agree"}, "entropy_at_298_K_J_mol_K": -170.8, "parting": ["Nb–H 1.80 Å, order 0.58", "Al–Cl 2.13 Å, order 1.06"], "forming": ["Nb–Cl 3.87 Å, order 0.03", "Al–H 1.68 Å, order 0.36"], "other_bonds_between_the_two": ["Nb–Al 3.22 Å, order 0.30"], "charge_on_the_first_reactants_atoms_e": 0.37}]}], "rates": {"°C": [100, 200, 300, 400], "log10_rate_constant_cm3_per_molecule_and_s": {"ωB97M-V": [-18.3, -16.3, -15.4, -15.2], "PW6B95-D3(BJ)": [-17.7, -15.8, -14.7, -14.3], "PBE0-D3(BJ)": [-18.3, -16.3, -15.1, -14.7], "r²SCAN-D4": [-18.7, -16.6, -15.5, -15.2], "range": [1.0, 0.8, 0.8, 0.9]}, "ωB97M-V_log10_chance_per_collision": [-8.7, -6.8, -5.9, -5.7], "ωB97M-V_limited_at_300_°C_by": "a saddle", "ωB97M-V_tunnelling_factor_at_the_highest_saddle": [1.0, 1.0, 1.0, 1.0]}, "doubts": ["Some of these results are doubtful; see the notes after them."], "notes_on_the_results": {"doubts": ["Its highest saddle lies below the free reactants in electronic energy, where transition-state theory overstates the rate. No barrier was sought on the way into the complex before it.", "At 100 °C and 1 bar a complex's free energy in ωB97M-V is 65 kJ/mol under both the free reactants' and the products'. So once collisions have cooled it the pair can be held there, and the products may come far more slowly than this rate, which counts only free reactants."]}, "run_times": ["search over shapes, conformers and spins, with the learned potential OrbMol-v2, 4 runs (4 to 24 atoms): 13 to 205 s each on 4 vCPUs (AMD EPYC).", "ωB97X-D3(BJ) relaxations and vibrations, and single points in four functionals, in PySCF, 2 runs (24 atoms): 2,038 to 4,392 s each on 8 vCPUs (AMD EPYC, Intel Xeon).", "ωB97X-D3(BJ) relaxations and vibrations, and single points in four functionals, in PySCF, 2 runs (4 atoms): 53 to 68 s each on 4 vCPUs (AMD EPYC).", "search for a reaction's path, with the learned potential OrbMol-v2 (28 atoms): 2,062 s on 16 vCPUs (AMD EPYC).", "ωB97X-D3(BJ) saddle search and vibrations, and single points in four functionals, in PySCF (28 atoms): 7,962 s on 16 vCPUs (Intel Xeon).", "ωB97X-D3(BJ) relaxation of a complex, its vibrations, and single points in four functionals, in PySCF (28 atoms): 6,394 s on 16 vCPUs (AMD EPYC)."]}